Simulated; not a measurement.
{"subject": "Diffusion of C as an interstitial along the coincidence interface of tetragonal MoSi2(110) with Ta-terminated WC-type TaN(0001)", "series": ["Interstitials diffusing along the coincidence interface of tetragonal MoSi2(110) with Ta-terminated WC-type TaN(0001), in which the moving element changes", "Diffusion of C as an interstitial along interfaces of MoSi2 (C11b), in which the liner or cap changes"], "method": "Plane-wave PAW r²SCAN, at a cutoff of 510 eV, with no spin–orbit coupling, zero-point energy, tunnelling or entropy. The periodic cell has 135 sites and one defect, 9.0 Å from its images. Its size is fixed, as are the atoms at its second interface, 13.6 Å away through the MoSi2 and 11.1 Å on the other side. The perfect crystal's cell has 81 sites, and meshes that are about as dense. The perfect crystal's lowest form, and another that our calculation of its segregation found, were also relaxed in r²SCAN in a cell of 432 sites, where that method puts the other one lower. That changes its lowest energy by -0.12 eV in r²SCAN, -0.04 eV in PBEsol and -0.03 eV in RPBE, and the segregation energies count from there. The perfect crystal's barriers are still the smaller cell's. A learned potential proposed the defect's forms and the hops between them, some of several atoms at once, from 4.5 Å into the MoSi2, where heights are negative, to 1.0 Å beyond the interface. The guest wasn't tried on the sites of the TaN or inside that, where it may lie lower. An optimiser of ours then relaxed on r²SCAN's forces the forms that might be lowest, and the forms and saddles of the lowest routes, aiming at 0.03 eV/Å, on 6 k-points and with a Gaussian smearing of 0.25 eV. Those runs had no spin. Hops in which atoms pass from site to site in a ring round the cell, or that take an antisite about half its width from the rest of the defect, were left out. Each relaxed hop was traced from end to end, in steps that move no atom by more than about 1 Å, so a short one may have no points but its ends and its top. No frequencies were calculated. Each energy is a single point on 34 k-points, with a search for lower electronic states, extrapolated from a smearing of 0.15 eV. There the program solves a few k-points and interpolates to the rest, and the search's trials take a coarser mesh. The other methods are such single points on r²SCAN's deciding structures, on 34 k-points, scaled to their own volume of MoSi2: PBEsol (480 eV, lengths × 0.9978) and RPBE (480 eV, lengths × 1.0101). Lengths, charges and moments are r²SCAN's. A route is a chain of hops that carries C on without end, at least partly along the named direction, and its migration barrier is its highest point over that defect's lowest form. Each migration barrier counts from the lowest state in its own cell, so where the interface binds the mover it can have a higher one than the crystal and still carry more.", "known_errors": "In random cases without a gap, a second search, twice as hard and on another potential, changed the easiest direction's value by 0.03 eV on average (2% of the mean value), and by over 0.1 eV in 4 of 32, and the other direction's by 0.02 eV on average (1% of the mean value), and by over 0.1 eV in 3 of 32. In tests, mostly of metals' grain boundaries, a new search in a cell of about twice the area changed the easiest direction's value by 0.15 eV on average (8% of the mean value), and by over 0.1 eV in 7 of 12, and the other direction's by 0.13 eV on average (6% of the mean value), and by over 0.1 eV in 3 of 11. One ordered boundary or interface at 0 K isn't a real one, which is more disordered and has many routes. In MoSi2 and WSi2 a defect's energy can converge slowly with the cell's size. So a weak binding's sign may differ at a lower coverage. ", "lab_check": "This sort missed its lab check, of activation energies along wires' interfaces. Differences between liners or caps were off by 0.39 eV, or 128% of their measured size. Real liners and caps are often amorphous, and ours are crystals.", "clean_interface": {"method": "r²SCAN", "surface_cells_of_wire_and_partner": [4, 9], "angle_between_their_shortest_lattice_vectors_deg": 0.1, "wire_strain_percent": 0, "partner_principal_strains_percent": [2.8, 2.5], "wire_thickness_A": 13.6, "partner_thickness_A": 11.0, "wire_atoms_in_a_full_layer": 12, "wire_atoms_added_at_the_interface": 0, "wires_outer_layers": [{"atoms": 12, "spacing_from_the_partners_first_layer_A": 2.36}], "pairs_across_the_interface": {"Mo-N": {"shortest_A": 3.85}, "Mo-Ta": {"shortest_A": 2.56, "within_3.89_A": {"pairs_per_nm2": 24.0, "mean_A": 3.26}}, "Si-N": {"shortest_A": 3.72}, "Si-Ta": {"shortest_A": 2.53, "within_3.37_A": {"pairs_per_nm2": 25.4, "mean_A": 2.82}}}, "work_of_separation_J_m2": 4.58, "work_of_parting_one_layer_within_the_wire_J_m2": 3.77, "found_by": "learned potentials' searches over translations and the number of the wire's formula units, with the lowest forms relaxed in r²SCAN. The orientation and termination were chosen, and the interface was kept sharp."}, "in_the_perfect_crystal": [{"defect": "C as an interstitial", "searched": {"PET-MAD": {"starts": 30, "forms": 3, "paths": 85}, "r²SCAN": {"forms": 2, "paths": 3, "further_tops_looked_at": 8}}, "forms": [{"form": "A", "C": {"neighbours_A": {"Si": [1.84, 1.84, 1.95], "Mo": [2.03, 2.19]}, "next_atom_beyond_those_A": 2.4, "Voronoi_volume_A3": 8.4, "Bader_charge_e": -2.57}, "over_the_lowest_form_eV": {"r²SCAN": 0.0}}, {"form": "B", "C": {"neighbours_A": {"Si": [1.95, 1.95, 1.95, 1.96]}, "next_atom_beyond_those_A": 2.53, "Voronoi_volume_A3": 8.8, "Bader_charge_e": -2.68}, "over_the_lowest_form_eV": {"r²SCAN": 0.36}}], "main_hops": [{"hop": 1, "between_forms": ["B", "B"], "atoms_that_move_A": [["C", 3.94]], "C_at_the_top": {"neighbours_A": {"Si": [1.81, 1.91], "Mo": [2.0, 2.0]}, "next_atom_beyond_those_A": 2.49, "Voronoi_volume_A3": 8.7, "Bader_charge_e": -2.14}, "top_over_its_two_ends_eV": {"r²SCAN": [0.16, 0.16]}, "top_over_the_lowest_form_eV": {"r²SCAN": 0.52}}], "lowest_route_in_any_direction": {"hops_in_a_repeat": 2, "repeat_A": 7.82, "highest_hop": 1, "migration_barrier_eV": {"r²SCAN": 0.52, "PBEsol": 0.4, "RPBE": 0.36}}}], "at_the_interface": [{"defect": "C as an interstitial", "searched": {"PET-MAD": {"starts": 220, "forms": 57, "paths": 181}, "r²SCAN": {"forms": 11, "paths": 11, "further_tops_looked_at": 7}}, "forms": [{"form": "A", "C": {"height_A": 0.2, "neighbours_A": {"Si": [1.94], "Ta": [2.04, 2.12, 2.14], "Mo": [2.09]}, "next_atom_beyond_those_A": 2.7, "Voronoi_volume_A3": 10.1, "Bader_charge_e": -2.0}, "over_the_lowest_form_eV": {"r²SCAN": 0.0}}, {"form": "B", "C": {"height_A": -0.23, "neighbours_A": {"Si": [1.86, 1.93]}, "next_atom_beyond_those_A": 2.18, "Voronoi_volume_A3": 9.7, "Bader_charge_e": -2.37}, "over_the_lowest_form_eV": {"r²SCAN": 0.35}}, {"form": "C", "C": {"height_A": 0.07, "neighbours_A": {"Si": [1.93], "Ta": [2.02, 2.13, 2.14], "Mo": [2.03]}, "next_atom_beyond_those_A": 2.52, "Voronoi_volume_A3": 9.5, "Bader_charge_e": -2.0}, "over_the_lowest_form_eV": {"r²SCAN": 0.46}}, {"form": "D", "C": {"height_A": 0.11, "neighbours_A": {"Si": [1.78], "Ta": [2.0, 2.14, 2.15], "Mo": [2.21]}, "next_atom_beyond_those_A": 2.62, "Voronoi_volume_A3": 9.4, "Bader_charge_e": -2.11}, "over_the_lowest_form_eV": {"r²SCAN": 0.49}}, {"form": "E", "C": {"height_A": 0.03, "neighbours_A": {"Si": [1.89, 2.17], "Ta": [2.11, 2.11, 2.12], "Mo": [2.18]}, "next_atom_beyond_those_A": 2.68, "Voronoi_volume_A3": 9.5, "Bader_charge_e": -2.16}, "over_the_lowest_form_eV": {"r²SCAN": 0.56}}, {"form": "F", "C": {"height_A": 0.02, "neighbours_A": {"Si": [1.88, 2.1], "Ta": [2.07, 2.1, 2.23], "Mo": [2.1]}, "next_atom_beyond_those_A": 2.71, "Voronoi_volume_A3": 9.1, "Bader_charge_e": -2.24}, "over_the_lowest_form_eV": {"r²SCAN": 0.83}}, {"form": "G", "C": {"height_A": 0.19, "neighbours_A": {"Si": [1.9], "Ta": [2.07, 2.08, 2.16], "Mo": [2.16]}, "next_atom_beyond_those_A": 2.66, "Voronoi_volume_A3": 10.2, "Bader_charge_e": -2.02}, "over_the_lowest_form_eV": {"r²SCAN": 0.86}}, {"form": "H", "C": {"height_A": -0.23, "neighbours_A": {"Si": [1.87, 1.91]}, "next_atom_beyond_those_A": 2.18, "Voronoi_volume_A3": 10.0, "Bader_charge_e": -2.48}, "over_the_lowest_form_eV": {"r²SCAN": 0.94}}, {"form": "I", "C": {"height_A": 0.17, "neighbours_A": {"Si": [1.82], "Ta": [2.0, 2.09, 2.22], "Mo": [2.23]}, "next_atom_beyond_those_A": 2.53, "Voronoi_volume_A3": 9.7, "Bader_charge_e": -2.19}, "over_the_lowest_form_eV": {"r²SCAN": 1.16}}, {"form": "J", "C": {"height_A": 0.05, "neighbours_A": {"Si": [1.95, 2.03], "Ta": [2.04, 2.09, 2.45], "Mo": [2.08]}, "next_atom_beyond_those_A": 2.93, "Voronoi_volume_A3": 9.5, "Bader_charge_e": -2.32}, "over_the_lowest_form_eV": {"r²SCAN": 1.56}}], "main_hops": [{"hop": 1, "between_forms": ["I", "D"], "atoms_that_move_A": [["C", 1.64]], "C_at_the_top": {"height_A": 0.07, "neighbours_A": {"Si": [1.95, 2.08], "Ta": [2.04, 2.04], "Mo": [2.09]}, "next_atom_beyond_those_A": 2.62, "Voronoi_volume_A3": 9.7, "Bader_charge_e": -2.22}, "top_over_its_two_ends_eV": {"r²SCAN": [0.18, 0.86]}, "top_over_the_lowest_form_eV": {"r²SCAN": 1.35}}, {"hop": 2, "between_forms": ["G", "C"], "atoms_that_move_A": [["C", 1.9]], "C_at_the_top": {"height_A": -0.01, "neighbours_A": {"Si": [1.95, 1.96], "Ta": [2.08, 2.12], "Mo": [2.37]}, "next_atom_beyond_those_A": 2.71, "Voronoi_volume_A3": 10.1, "Bader_charge_e": -2.27}, "top_over_its_two_ends_eV": {"r²SCAN": [0.53, 0.94]}, "top_over_the_lowest_form_eV": {"r²SCAN": 1.4}}, {"hop": 3, "between_forms": ["C", "H"], "atoms_that_move_A": [["C", 1.61]], "C_at_the_top": {"height_A": -0.11, "neighbours_A": {"Si": [1.86, 2.12], "Ta": [2.08, 2.11], "Mo": [2.14]}, "next_atom_beyond_those_A": 2.88, "Voronoi_volume_A3": 10.1, "Bader_charge_e": -2.16}, "top_over_its_two_ends_eV": {"r²SCAN": [1.0, 0.51]}, "top_over_the_lowest_form_eV": {"r²SCAN": 1.46}}, {"hop": 4, "between_forms": ["J", "D"], "atoms_that_move_A": [["C", 1.07]], "C_at_the_top": {"height_A": 0.04, "neighbours_A": {"Si": [1.96, 2.06], "Ta": [2.04, 2.06], "Mo": [2.08]}, "next_atom_beyond_those_A": 2.67, "Voronoi_volume_A3": 9.7, "Bader_charge_e": -2.22}, "top_over_its_two_ends_eV": {"r²SCAN": [0.03, 1.1]}, "top_over_the_lowest_form_eV": {"r²SCAN": 1.58}}, {"hop": 5, "between_forms": ["F", "G"], "atoms_that_move_A": [["C", 1.85]], "C_at_the_top": {"height_A": -0.11, "neighbours_A": {"Si": [1.8, 2.18], "Ta": [2.03, 2.17], "Mo": [2.26]}, "next_atom_beyond_those_A": 2.84, "Voronoi_volume_A3": 10.2, "Bader_charge_e": -2.11}, "top_over_its_two_ends_eV": {"r²SCAN": [0.95, 0.92]}, "top_over_the_lowest_form_eV": {"r²SCAN": 1.79}}, {"hop": 6, "between_forms": ["E", "J"], "atoms_that_move_A": [["C", 2.14]], "C_at_the_top": {"height_A": -0.09, "neighbours_A": {"Si": [1.78, 2.15], "Ta": [2.02, 2.18], "Mo": [2.3]}, "next_atom_beyond_those_A": 2.66, "Voronoi_volume_A3": 10.1, "Bader_charge_e": -2.2}, "top_over_its_two_ends_eV": {"r²SCAN": [1.44, 0.45]}, "top_over_the_lowest_form_eV": {"r²SCAN": 2.0}}, {"hop": 7, "between_forms": ["I", "B"], "atoms_that_move_A": [["C", 2.12]], "C_at_the_top": {"height_A": -0.03, "neighbours_A": {"Si": [1.8, 2.12], "Ta": [2.04, 2.13]}, "next_atom_beyond_those_A": 2.4, "Voronoi_volume_A3": 10.1, "Bader_charge_e": -2.24}, "top_over_its_two_ends_eV": {"r²SCAN": [0.84, 1.66]}, "top_over_the_lowest_form_eV": {"r²SCAN": 2.01}}, {"hop": 8, "between_forms": ["H", "D"], "atoms_that_move_A": [["C", 2.16]], "C_at_the_top": {"height_A": 0.13, "neighbours_A": {"Si": [1.77], "Ta": [2.01, 2.13, 2.32]}, "next_atom_beyond_those_A": 2.41, "Voronoi_volume_A3": 10.5, "Bader_charge_e": -2.01}, "top_over_its_two_ends_eV": {"r²SCAN": [1.24, 1.7]}, "top_over_the_lowest_form_eV": {"r²SCAN": 2.18}}], "lowest_route_along_[-111]": {"hops_in_a_repeat": 6, "repeat_A": {"[-111]": 9.04, "the normal to [-111]": 0.0}, "highest_hop": 7, "migration_barrier_eV": {"r²SCAN": 2.01, "PBEsol": 1.91, "RPBE": 1.89}}, "lowest_route_along_the_normal_to_[-111]": {"hops_in_a_repeat": 6, "repeat_A": {"[-111]": 4.5, "the normal to [-111]": 7.84}, "highest_hop": 8, "migration_barrier_eV": {"r²SCAN": 2.18, "PBEsol": 2.1, "RPBE": 2.03}}}], "result": {"in the perfect crystal": {"migration_barrier_eV": {"r²SCAN": 0.52, "PBEsol": 0.4, "RPBE": 0.36}}, "along [-111]": {"migration_barrier_eV": {"r²SCAN": 2.01, "PBEsol": 1.91, "RPBE": 1.89}}, "along the normal to [-111]": {"migration_barrier_eV": {"r²SCAN": 2.18, "PBEsol": 2.1, "RPBE": 2.03}}, "segregation_energy_eV_negative_if_bound": {"r²SCAN": -4.11, "PBEsol": -3.94, "RPBE": -3.84}, "easiest_top_over_the_lowest_state_in_the_perfect_crystal_eV": {"r²SCAN": -2.1, "PBEsol": -2.03, "RPBE": -1.95}, "easiest_direction_less_the_perfect_crystal_eV": {"r²SCAN": 1.49, "PBEsol": 1.51, "RPBE": 1.53}, "agreement": "The methods agree on the sign. In r²SCAN, PBEsol and RPBE the migration barrier is higher along the interface. They span 0.04 eV, or 3% of the largest.", "with_the_segregation_energy_counted": {"about": "That difference plus the segregation energy is the change in the activation energy of the flux that this defect carries, while it's dilute and in equilibrium with the perfect crystal. A strongly bound one soon fills its sites, and then gains less. Another defect may carry more.", "easiest_direction_less_the_perfect_crystal_eV": {"r²SCAN": -2.62, "PBEsol": -2.43, "RPBE": -2.31}, "agreement": "The methods agree on the sign. In r²SCAN, PBEsol and RPBE that flux has a lower activation energy along the interface. They span 0.31 eV, or 12% of the largest."}, "log10_rates": {"about": "The common logarithm of (kT/h) exp(−E/kT), per second, with that migration barrier as E. The prefactor is assumed, and entropies and correlation are left out, so it may be off by a few powers of ten. It's for a defect that is already there.", "at_100_C": {"easiest direction": {"r²SCAN": -14.3, "PBEsol": -12.9, "RPBE": -12.6, "spread": 1.7}, "perfect crystal": {"r²SCAN": 5.9, "PBEsol": 7.5, "RPBE": 8.0, "spread": 2.1}}, "at_400_C": {"easiest direction": {"r²SCAN": -1.9, "PBEsol": -1.2, "RPBE": -1.0, "spread": 0.9}, "perfect crystal": {"r²SCAN": 9.3, "PBEsol": 10.2, "RPBE": 10.5, "spread": 1.2}}}}, "structures": {"of": "C as an interstitial, at the interface, relaxed in r²SCAN", "cell_A": [[9.0347, 0.0, 0.0], [4.4959, 7.8367, 0.0], [-0.1181, 0.2051, 24.6637]], "interface_at_z_A": 12.33, "symbols": "Mo Si Si Mo Si Si Mo Si Si Mo Si Si N N N N N N N N N Ta Ta Ta Ta Ta Ta Ta Ta Ta Mo Si Si Mo Si Si Mo Si Si Mo Si Si Mo Si Si Mo Si Si Mo Si Si Mo Si Si Mo Si Si Mo Si Si Mo Si Si Mo Si Si Mo Si Si Mo Si Si Mo Si Si Mo Si Si Mo Si Si Mo Si Si Mo Si Si Mo Si Si Ta Ta Ta Ta Ta Ta Ta Ta Ta N N N N N N N N N Ta Ta Ta Ta Ta Ta Ta Ta Ta N N N N N N N N N Ta Ta Ta Ta Ta Ta Ta Ta Ta C", "lowest_form_A": [[8.52, 0.36, 24.51], [1.76, 1.58, 24.41], [8.51, 3.01, 24.38], [4.01, 0.33, 24.52], [6.4, 1.42, 0.06], [4.11, 2.88, 24.4], [10.94, 4.19, 24.5], [4.08, 5.66, 24.41], [10.72, 6.9, 24.38], [6.29, 4.3, 24.5], [8.62, 5.54, 24.27], [6.46, 6.65, 0.06], [7.55, 7.9, 20.69], [6.04, 5.26, 20.69], [4.55, 2.67, 20.67], [4.52, 7.89, 20.7], [3.02, 5.26, 20.65], [1.53, 2.68, 20.65], [10.58, 7.89, 20.66], [9.0, 5.3, 20.58], [7.56, 2.65, 20.66], [9.07, 7.04, 22.06], [7.54, 4.37, 22.05], [6.1, 1.79, 22.21], [6.05, 6.99, 22.22], [4.49, 4.33, 22.14], [3.07, 1.87, 22.11], [12.07, 6.96, 22.11], [10.45, 4.49, 22.0], [9.12, 1.79, 22.11], [5.27, 6.03, 2.1], [7.56, 7.35, 2.14], [0.77, 0.81, 2.07], [9.81, 6.02, 2.05], [12.05, 7.34, 2.08], [5.27, 0.79, 2.14], [3.04, 2.11, 2.08], [5.29, 3.43, 2.07], [3.03, 4.72, 2.05], [7.56, 2.13, 2.08], [9.83, 3.43, 2.03], [7.55, 4.73, 2.06], [6.42, 4.1, 4.34], [8.69, 5.4, 4.33], [6.39, 6.7, 4.35], [10.94, 4.1, 4.33], [4.16, 5.41, 4.36], [10.92, 6.7, 4.32], [4.17, 0.17, 4.35], [6.44, 1.5, 4.35], [4.14, 2.78, 4.33], [8.68, 0.18, 4.34], [1.92, 1.5, 4.34], [8.68, 2.79, 4.34], [7.56, 2.15, 6.6], [9.83, 3.47, 6.6], [7.53, 4.76, 6.59], [3.03, 2.16, 6.6], [5.29, 3.47, 6.59], [3.02, 4.76, 6.61], [9.8, 6.08, 6.59], [12.08, 7.39, 6.6], [5.28, 0.85, 6.62], [5.28, 6.08, 6.6], [7.54, 7.39, 6.61], [0.77, 0.85, 6.6], [8.7, 0.22, 8.88], [1.92, 1.55, 8.91], [8.68, 2.83, 8.84], [4.16, 0.23, 8.86], [6.42, 1.52, 8.85], [4.15, 2.84, 8.89], [10.93, 4.14, 8.86], [4.16, 5.44, 8.89], [10.9, 6.74, 8.82], [6.4, 4.13, 8.83], [8.7, 5.46, 8.8], [6.41, 6.75, 8.88], [5.32, 6.08, 11.11], [7.55, 7.44, 11.39], [0.9, 0.8, 11.18], [9.76, 6.09, 11.08], [12.0, 7.44, 10.98], [5.19, 0.81, 11.17], [3.03, 2.33, 11.13], [5.39, 3.5, 11.21], [3.0, 4.9, 11.26], [7.54, 2.23, 11.02], [9.72, 3.52, 11.2], [7.55, 4.86, 10.86], [9.08, 7.02, 13.56], [7.53, 4.45, 13.4], [5.99, 1.9, 13.47], [5.98, 7.0, 13.58], [4.46, 4.37, 13.52], [3.04, 1.64, 13.62], [12.09, 6.8, 13.46], [10.62, 4.37, 13.53], [9.11, 1.87, 13.45], [7.53, 7.82, 15.04], [6.03, 5.25, 14.94], [4.5, 2.63, 15.01], [4.53, 7.84, 14.98], [3.03, 5.2, 15.04], [1.56, 2.62, 15.0], [10.54, 7.85, 14.98], [9.05, 5.25, 14.94], [7.54, 2.65, 14.91], [9.04, 6.99, 16.4], [7.54, 4.38, 16.34], [6.04, 1.76, 16.37], [6.03, 6.99, 16.41], [4.53, 4.37, 16.4], [3.03, 1.76, 16.42], [12.05, 6.99, 16.37], [10.55, 4.37, 16.38], [9.06, 1.76, 16.36], [7.53, 7.86, 17.84], [6.04, 5.26, 17.82], [4.55, 2.64, 17.84], [4.52, 7.87, 17.82], [3.03, 5.26, 17.82], [1.52, 2.64, 17.82], [10.56, 7.88, 17.82], [9.04, 5.25, 17.8], [7.55, 2.64, 17.8], [9.04, 7.01, 19.23], [7.54, 4.4, 19.22], [6.06, 1.78, 19.26], [6.03, 7.01, 19.28], [4.54, 4.4, 19.26], [3.04, 1.78, 19.27], [12.06, 7.0, 19.25], [10.55, 4.4, 19.22], [9.06, 1.78, 19.24], [7.53, 0.78, 12.53]], "top_of_the_easiest_route_A": [[8.52, 0.36, 24.51], [1.76, 1.58, 24.41], [8.51, 3.01, 24.38], [4.01, 0.33, 24.52], [6.4, 1.42, 0.06], [4.11, 2.88, 24.4], [10.94, 4.19, 24.5], [4.08, 5.66, 24.41], [10.72, 6.9, 24.38], [6.29, 4.3, 24.5], [8.62, 5.54, 24.27], [6.46, 6.65, 0.06], [7.55, 7.9, 20.69], [6.04, 5.26, 20.69], [4.55, 2.67, 20.67], [4.52, 7.89, 20.7], [3.02, 5.26, 20.65], [1.53, 2.68, 20.65], [10.58, 7.89, 20.66], [9.0, 5.3, 20.58], [7.56, 2.65, 20.66], [9.07, 7.04, 22.06], [7.54, 4.37, 22.05], [6.1, 1.79, 22.21], [6.05, 6.99, 22.22], [4.49, 4.33, 22.14], [3.07, 1.87, 22.11], [12.07, 6.96, 22.11], [10.45, 4.49, 22.0], [9.12, 1.79, 22.11], [5.29, 6.05, 2.1], [7.58, 7.37, 2.13], [0.79, 0.83, 2.06], [9.83, 6.04, 2.05], [12.08, 7.36, 2.07], [5.29, 0.81, 2.13], [3.06, 2.13, 2.07], [5.32, 3.45, 2.07], [3.05, 4.74, 2.04], [7.59, 2.15, 2.07], [9.85, 3.45, 2.02], [7.58, 4.75, 2.05], [6.46, 4.14, 4.32], [8.73, 5.44, 4.32], [6.43, 6.74, 4.34], [10.98, 4.14, 4.32], [4.2, 5.44, 4.35], [10.96, 6.73, 4.31], [4.21, 0.21, 4.34], [6.49, 1.54, 4.34], [4.19, 2.82, 4.32], [8.73, 0.22, 4.33], [1.96, 1.54, 4.32], [8.73, 2.83, 4.32], [7.63, 2.22, 6.56], [9.89, 3.53, 6.59], [7.59, 4.82, 6.58], [3.1, 2.22, 6.59], [5.36, 3.53, 6.58], [3.07, 4.82, 6.59], [9.86, 6.13, 6.58], [12.14, 7.44, 6.58], [5.34, 0.9, 6.58], [5.34, 6.13, 6.59], [7.6, 7.44, 6.59], [0.84, 0.9, 6.58], [8.78, 0.29, 8.84], [2.0, 1.6, 8.9], [8.77, 2.9, 8.84], [4.24, 0.3, 8.81], [6.55, 1.63, 8.72], [4.23, 2.92, 8.85], [11.01, 4.22, 8.86], [4.23, 5.51, 8.88], [10.99, 6.82, 8.83], [6.5, 4.21, 8.84], [8.77, 5.54, 8.82], [6.48, 6.82, 8.88], [5.35, 6.13, 11.09], [7.58, 7.54, 11.34], [0.92, 0.9, 11.27], [9.87, 6.28, 11.08], [12.14, 7.54, 10.97], [5.48, 1.09, 10.78], [3.18, 2.36, 11.11], [5.52, 3.58, 11.22], [3.03, 4.95, 11.23], [7.65, 2.25, 11.01], [9.86, 3.57, 11.13], [7.66, 4.96, 10.98], [8.89, 6.81, 13.68], [7.42, 4.33, 13.48], [5.97, 1.78, 13.47], [5.92, 6.97, 13.58], [4.39, 4.33, 13.49], [2.91, 1.59, 13.59], [12.0, 6.9, 13.48], [10.57, 4.31, 13.51], [8.96, 1.75, 13.54], [7.48, 7.78, 15.05], [5.96, 5.2, 14.96], [4.48, 2.58, 14.96], [4.45, 7.82, 14.99], [2.98, 5.2, 14.96], [1.48, 2.58, 14.98], [10.49, 7.8, 14.99], [9.0, 5.15, 15.02], [7.49, 2.58, 14.96], [9.01, 6.95, 16.43], [7.5, 4.33, 16.38], [6.0, 1.73, 16.38], [5.98, 6.95, 16.42], [4.49, 4.34, 16.37], [2.99, 1.73, 16.41], [12.0, 6.96, 16.38], [10.51, 4.33, 16.38], [9.01, 1.73, 16.39], [7.49, 7.85, 17.84], [6.0, 5.23, 17.82], [4.51, 2.62, 17.83], [4.49, 7.84, 17.83], [3.0, 5.24, 17.81], [1.5, 2.62, 17.82], [10.53, 7.86, 17.82], [9.02, 5.22, 17.81], [7.51, 2.61, 17.82], [9.02, 7.0, 19.24], [7.52, 4.38, 19.23], [6.04, 1.77, 19.26], [6.01, 7.0, 19.29], [4.52, 4.38, 19.26], [3.02, 1.77, 19.26], [12.04, 6.99, 19.25], [10.54, 4.38, 19.22], [9.05, 1.77, 19.25], [4.82, 0.43, 12.31]]}, "run_times": ["search for forms and paths on the learned potential PET-MAD (136 atoms): 2,359 s on 16 vCPUs (AMD EPYC).", "r²SCAN relaxations of forms, paths and saddles in the DFT code, 35 runs (82 to 136 atoms): 98 to 5,549 s each on 8 vCPUs (AMD EPYC, AMD EPYC 9755, Intel Xeon).", "search for forms and paths on the learned potential PET-MAD, 18 runs (82 to 136 atoms): 2 to 596 s each on 8 vCPUs (AMD EPYC, Intel Xeon).", "r²SCAN single point, with a search for lower electronic states, in the DFT code, 18 runs (136 atoms): 474 to 992 s each on 16 vCPUs (AMD EPYC, AMD EPYC 9755, Intel Xeon, Intel Xeon 6975P-C).", "PBEsol stresses of the perfect crystal, for its lattice, in the DFT code (3 atoms): 20 s on 16 vCPUs (AMD EPYC).", "PBEsol single point, with a search for lower electronic states, in the DFT code, 7 runs (136 to 433 atoms): 25 to 41 s each on one H100.", "RPBE stresses of the perfect crystal, for its lattice, in the DFT code (3 atoms): 19 s on 16 vCPUs (AMD EPYC).", "RPBE single point, with a search for lower electronic states, in the DFT code, 7 runs (136 to 433 atoms): 22 to 35 s each on one H100.", "r²SCAN single point, with a search for lower electronic states, in the DFT code (135 atoms): 53 s on one H200.", "PBEsol single point, with a search for lower electronic states, in the DFT code (135 atoms): 27 s on one H200.", "RPBE single point, with a search for lower electronic states, in the DFT code (135 atoms): 31 s on one H200.", "r²SCAN single point, with a search for lower electronic states, in the DFT code, 6 runs (81 to 82 atoms): 231 to 675 s each on 8 vCPUs (AMD EPYC, Intel Xeon).", "PBEsol single point, with a search for lower electronic states, in the DFT code, 5 runs (81 to 82 atoms): 141 to 178 s each on 8 vCPUs (AMD EPYC, Intel Xeon).", "RPBE single point, with a search for lower electronic states, in the DFT code, 5 runs (81 to 82 atoms): 179 to 264 s each on 8 vCPUs (AMD EPYC, Intel Xeon).", "r²SCAN relaxation (82 atoms): 51 s on 8 vCPUs (AMD EPYC).", "rev-vdW-DF2 stresses of the perfect crystal, for its lattice, in the DFT code (3 atoms): 36 s on 16 vCPUs (Intel Xeon).", "rev-vdW-DF2 single point, with a search for lower electronic states, in the DFT code, 2 runs (81 to 82 atoms): 119 to 213 s each on 8 vCPUs (AMD EPYC, Intel Xeon).", "r²SCAN relaxation, 2 runs (433 atoms): 17 to 21 s each on one H100.", "r²SCAN single point, with a search for lower electronic states, in the DFT code, 3 runs (432 to 433 atoms): 51 to 92 s each on one H100.", "rev-vdW-DF2 single point, with a search for lower electronic states, in the DFT code, 3 runs (432 to 433 atoms): 28 to 34 s each on one H100."]}